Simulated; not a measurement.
{"material": "amorphous Al₄₈Si₃₉Y₁₃ oxide", "family": "silicate, aluminate and oxynitride glasses", "design": {"Al": 48, "Mg": 0, "Sr": 0, "La": 0, "Y": 13, "Sc": 0, "Ta": 0, "Ti": 0, "nitrogen": 0}, "nominal_atomic_percent": {"Al": 17.81, "Si": 14.47, "Y": 4.82, "O": 62.89}, "method": "One small cell of this glass, which a learned potential quenched from the melt. r²SCAN in the DFT code relaxed the atoms without spin, in a cell whose volume the potential had set, and HSE06 was run on the result. A gap lies between a cell's highest filled and lowest empty levels at Γ, so tail and defect states count. The formation energy is from the elements' crystals and O₂ and N₂ molecules, with no correction. The quench is many orders of magnitude faster than any real melt's, and the glass has no hydrogen or pores, so a deposited film may be denser or lighter. This composition may crystallise or unmix when it is really melted.", "check_against_measurements": "None of these values has been checked against measurements.", "atoms_in_the_cell": {"Al": 14, "O": 51, "Si": 12, "Y": 4}, "shows_crystalline_order": false, "formation_energy_ev_per_atom": -3.123, "r2scan_gap_ev": 4.733, "hse06_gap_ev": 5.825, "relaxation": {"converged": true, "steps": 6, "energy_change_ev": -0.086, "largest_force_left_ev_per_angstrom": 0.064}, "structure_from_the_learned_potential": {"cubic_cell_side_angstrom": 10.208, "positions_angstrom": {"Al": [[3.603, 9.694, 1.792], [8.739, 6.97, 0.855], [6.912, 7.872, 9.058], [9.745, 9.702, 0.476], [3.521, 7.278, 9.479], [0.191, 2.15, 2.171], [7.74, 7.898, 3.162], [1.695, 1.85, 6.853], [5.697, 3.398, 2.385], [2.354, 0.092, 9.296], [0.179, 4.53, 6.337], [5.832, 6.06, 1.009], [3.005, 2.45, 1.119], [5.148, 3.488, 9.428]], "O": [[2.666, 6.226, 8.177], [9.534, 9.194, 7.145], [9.433, 1.069, 1.127], [9.256, 4.395, 5.017], [2.804, 1.148, 8.001], [2.912, 0.693, 0.67], [5.426, 8.309, 5.873], [3.491, 3.281, 9.85], [7.771, 7.434, 4.846], [8.281, 0.849, 8.691], [6.146, 9.49, 8.79], [3.676, 5.283, 5.963], [7.577, 9.617, 3.068], [7.694, 6.158, 9.635], [1.854, 6.867, 2.815], [4.077, 2.848, 2.39], [9.407, 7.329, 2.597], [9.068, 3.19, 2.654], [0.611, 8.898, 4.182], [0.751, 8.931, 1.449], [4.536, 6.065, 2.24], [0.012, 1.516, 7.071], [7.741, 2.329, 4.996], [2.73, 5.946, 0.388], [2.194, 0.642, 5.59], [6.15, 2.002, 9.338], [6.219, 5.68, 5.917], [5.275, 3.182, 5.653], [6.0, 4.221, 0.711], [5.341, 7.023, 9.743], [3.373, 8.124, 1.064], [5.676, 0.859, 4.353], [6.635, 1.846, 2.14], [0.863, 1.291, 3.476], [5.266, 4.372, 7.976], [2.872, 9.724, 3.345], [1.13, 5.955, 5.89], [9.513, 5.551, 7.573], [10.058, 6.05, 10.203], [9.135, 3.787, 9.417], [8.475, 8.534, 0.011], [5.28, 9.849, 1.96], [0.521, 10.189, 9.234], [3.171, 8.858, 8.764], [1.436, 3.588, 7.14], [7.45, 7.488, 7.39], [6.855, 4.222, 3.426], [2.67, 7.916, 6.118], [7.165, 6.886, 1.828], [6.215, 1.039, 6.856], [1.334, 3.015, 1.145]], "Si": [[0.694, 8.021, 2.766], [6.649, 0.742, 8.404], [6.251, 1.908, 5.455], [2.601, 6.377, 6.526], [3.118, 6.665, 1.795], [6.313, 0.406, 2.889], [8.24, 3.593, 4.024], [5.095, 4.628, 6.41], [9.683, 0.328, 7.947], [6.591, 7.253, 6.028], [1.629, 0.083, 4.163], [9.016, 5.352, 9.107]], "Y": [[7.977, 2.488, 0.471], [3.889, 9.545, 6.687], [9.64, 7.46, 6.108], [1.623, 4.439, 9.447]]}}, "structure_relaxed_by_dft": {"cubic_cell_side_angstrom": 10.208, "positions_angstrom": {"Al": [[3.612, 9.715, 1.793], [8.754, 6.957, 0.854], [6.909, 7.85, 9.038], [9.765, 9.719, 0.48], [3.51, 7.288, 9.461], [0.189, 2.184, 2.176], [7.75, 7.892, 3.164], [1.685, 1.85, 6.844], [5.669, 3.406, 2.418], [2.388, 0.111, 9.284], [0.177, 4.527, 6.324], [5.831, 6.058, 0.991], [2.993, 2.461, 1.133], [5.143, 3.467, 9.428]], "O": [[2.662, 6.224, 8.155], [9.578, 9.176, 7.202], [9.435, 1.077, 1.15], [9.234, 4.412, 5.018], [2.811, 1.152, 7.972], [2.916, 0.704, 0.669], [5.41, 8.251, 5.909], [3.48, 3.285, 9.853], [7.759, 7.41, 4.844], [8.296, 0.837, 8.726], [6.173, 9.469, 8.761], [3.684, 5.286, 5.956], [7.57, 9.609, 3.089], [7.692, 6.174, 9.634], [1.877, 6.904, 2.809], [4.06, 2.849, 2.403], [9.425, 7.342, 2.595], [9.059, 3.221, 2.646], [0.605, 8.914, 4.179], [0.776, 8.959, 1.456], [4.541, 6.076, 2.23], [10.203, 1.514, 7.058], [7.737, 2.341, 4.966], [2.736, 5.97, 0.384], [2.166, 0.631, 5.588], [6.124, 1.954, 9.359], [6.24, 5.639, 5.936], [5.261, 3.161, 5.633], [5.989, 4.21, 0.714], [5.335, 7.018, 9.725], [3.397, 8.145, 1.047], [5.668, 0.832, 4.391], [6.637, 1.858, 2.201], [0.865, 1.329, 3.482], [5.259, 4.336, 7.97], [2.87, 9.746, 3.34], [1.118, 5.959, 5.876], [9.538, 5.545, 7.597], [10.043, 5.983, 0.012], [9.033, 3.762, 9.399], [8.512, 8.531, 0.024], [5.286, 9.861, 1.979], [0.54, 0.029, 9.248], [3.184, 8.866, 8.73], [1.432, 3.587, 7.125], [7.475, 7.46, 7.373], [6.842, 4.254, 3.426], [2.656, 7.906, 6.102], [7.179, 6.874, 1.818], [6.274, 1.067, 6.87], [1.323, 3.023, 1.119]], "Si": [[0.707, 8.043, 2.767], [6.668, 0.727, 8.408], [6.268, 1.9, 5.459], [2.591, 6.366, 6.504], [3.131, 6.701, 1.785], [6.313, 0.406, 2.918], [8.224, 3.616, 4.014], [5.09, 4.605, 6.398], [9.698, 0.338, 7.963], [6.588, 7.218, 6.025], [1.619, 0.102, 4.151], [8.99, 5.328, 9.111]], "Y": [[7.947, 2.46, 0.492], [3.858, 9.526, 6.629], [9.616, 7.46, 6.139], [1.658, 4.47, 9.435]]}}, "run_times": ["a learned potential's quench at 7 K/ps in LAMMPS, 4 melts to a run, 4 runs (399 to 401 atoms): 3,951 to 4,073 s each on 4 vCPUs (AMD EPYC).", "a learned potential's quench of 6 small cells in LAMMPS (81 atoms): 177 s on 4 vCPUs (AMD EPYC).", "r²SCAN relaxation, 6 runs (78 to 81 atoms): 36 to 70 s each on 16 vCPUs (Intel Xeon).", "r²SCAN single point, 6 runs (78 to 81 atoms): 6 to 13 s each on 16 vCPUs (Intel Xeon).", "HSE06 single point, 6 runs (78 to 81 atoms): 20 to 44 s each on 16 vCPUs (Intel Xeon)."]}